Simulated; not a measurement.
{"material": "amorphous Ge₁₇Se₈₃", "family": "chalcogenide glasses", "design": {"Ge": 17, "As": 0, "Sb": 0, "Si": 0, "Ga": 0, "chalcogens": {"Se": 100}}, "nominal_atomic_percent": {"Ge": 17, "Se": 83.0}, "method": "One small cell of this glass, which a learned potential quenched from the melt. r²SCAN-D3 in the DFT code relaxed the atoms without spin, in a cell whose volume the potential had set, and HSE06 was run on the result. A gap lies between a cell's highest filled and lowest empty levels at Γ. The gap without tail states leaves about four orbitals per hundred atoms out of each band. The formation energy is from the elements' crystals, with no correction. The quench is many orders of magnitude faster than any real melt's, and the glass has no hydrogen or pores, so a deposited film may be denser or lighter. This composition may crystallise or unmix when it is really melted. In tests r²SCAN-D3 lowered the potential's resting cells by 20 to 75 meV/atom, so the potential's structures are approximate.", "check_against_measurements": "None of these values has been checked against measurements.", "atoms_in_the_cell": {"Ge": 13, "Se": 65}, "shows_crystalline_order": false, "formation_energy_ev_per_atom": -0.064, "r2scan_gap_ev": 1.334, "r2scan_gap_without_tail_states_ev": 1.76, "hse06_gap_ev": 1.972, "hse06_gap_without_tail_states_ev": 2.391, "relaxation": {"converged": true, "steps": 34, "energy_change_ev": -3.217, "largest_force_left_ev_per_angstrom": 0.049}, "structure_from_the_learned_potential": {"cubic_cell_side_angstrom": 13.59, "positions_angstrom": {"Ge": [[12.296, 0.188, 10.617], [13.128, 10.458, 9.826], [12.516, 11.31, 13.2], [3.113, 5.315, 13.045], [13.163, 4.254, 4.791], [7.879, 10.657, 6.373], [2.93, 13.329, 7.013], [11.715, 7.119, 9.171], [1.929, 10.765, 4.768], [12.862, 10.661, 2.578], [5.71, 4.88, 1.053], [8.354, 2.455, 1.708], [10.592, 3.101, 3.679]], "Se": [[2.53, 4.885, 10.768], [5.802, 5.245, 3.41], [6.874, 6.605, 7.675], [2.66, 7.072, 9.957], [5.284, 13.353, 6.632], [5.948, 1.4, 11.172], [3.568, 6.961, 5.821], [9.79, 0.129, 6.543], [5.504, 2.085, 6.474], [1.492, 4.039, 3.394], [9.525, 8.953, 6.473], [4.087, 6.869, 3.526], [8.583, 12.271, 7.975], [12.394, 8.888, 4.059], [8.253, 3.01, 4.027], [7.205, 1.964, 9.261], [2.045, 11.132, 7.114], [4.192, 10.926, 3.968], [1.786, 10.513, 10.657], [3.721, 11.363, 1.698], [2.49, 0.875, 9.085], [6.843, 11.482, 10.642], [9.457, 7.672, 9.75], [7.835, 4.26, 0.23], [4.985, 12.963, 10.468], [3.445, 2.923, 5.585], [5.637, 9.97, 6.788], [7.473, 8.332, 1.532], [7.753, 11.658, 4.217], [11.37, 5.341, 3.682], [8.88, 3.379, 10.074], [0.142, 5.458, 6.76], [3.593, 0.118, 1.542], [9.433, 8.407, 2.855], [11.432, 10.166, 11.449], [10.694, 2.093, 1.544], [7.623, 10.374, 0.374], [5.451, 0.86, 2.762], [1.734, 8.397, 11.694], [9.778, 2.225, 11.925], [11.024, 11.637, 1.436], [6.003, 8.55, 8.648], [2.114, 1.013, 5.174], [13.019, 8.79, 8.138], [9.932, 6.697, 11.86], [0.634, 2.104, 8.268], [0.41, 12.323, 3.823], [9.859, 12.705, 4.407], [11.571, 5.272, 7.677], [13.588, 13.325, 12.555], [12.107, 2.154, 5.227], [7.149, 0.482, 1.179], [1.154, 6.217, 0.471], [4.96, 6.766, 13.38], [8.509, 7.584, 4.864], [1.134, 8.511, 4.486], [6.084, 9.932, 12.235], [12.663, 12.478, 8.686], [9.971, 0.015, 11.162], [12.223, 6.326, 11.362], [12.902, 2.463, 10.16], [3.951, 3.377, 0.514], [5.035, 5.387, 6.83], [0.474, 9.867, 0.69], [0.367, 4.17, 1.32]]}}, "structure_relaxed_by_dft": {"cubic_cell_side_angstrom": 13.59, "positions_angstrom": {"Ge": [[12.427, 0.396, 10.616], [12.825, 10.606, 9.893], [12.367, 11.506, 13.236], [2.755, 4.827, 12.977], [13.155, 4.746, 4.87], [8.237, 10.446, 6.434], [3.149, 13.344, 7.069], [11.476, 7.234, 9.339], [1.885, 10.988, 4.603], [12.684, 10.91, 2.582], [5.379, 4.839, 1.081], [8.502, 2.735, 1.375], [10.689, 3.6, 3.391]], "Se": [[2.286, 4.831, 10.593], [5.731, 5.359, 3.417], [6.367, 6.289, 7.655], [2.951, 6.932, 9.899], [5.506, 13.251, 6.707], [5.945, 1.057, 11.334], [3.124, 6.782, 5.74], [9.414, 0.2, 7.161], [5.588, 1.98, 6.262], [1.623, 4.578, 3.709], [9.502, 8.426, 6.449], [4.505, 7.291, 3.806], [9.143, 11.719, 8.256], [12.274, 9.313, 4.289], [8.38, 3.145, 3.732], [7.227, 1.57, 9.306], [2.18, 11.168, 6.96], [4.127, 10.908, 3.798], [1.373, 10.264, 10.965], [4.02, 11.096, 1.479], [2.818, 0.887, 9.127], [6.91, 11.0, 10.697], [9.164, 7.508, 9.815], [7.511, 4.507, 0.098], [5.1, 12.603, 10.722], [4.183, 1.93, 4.409], [5.895, 9.894, 6.612], [7.031, 9.326, 2.334], [8.526, 11.722, 4.416], [11.494, 5.826, 3.562], [8.339, 3.478, 9.812], [0.112, 5.622, 6.998], [4.135, 13.439, 1.166], [8.895, 7.838, 2.794], [11.028, 10.66, 11.472], [10.86, 2.86, 1.141], [7.851, 10.422, 0.486], [6.055, 0.426, 2.367], [1.312, 7.967, 11.366], [9.954, 2.786, 11.545], [10.955, 12.101, 1.476], [5.903, 8.421, 8.449], [2.173, 1.284, 5.473], [12.569, 8.985, 8.201], [9.728, 6.517, 11.931], [0.982, 2.209, 8.316], [0.475, 12.58, 3.598], [10.369, 12.974, 5.205], [11.518, 5.353, 7.898], [0.131, 13.305, 12.495], [12.087, 2.615, 5.042], [7.908, 0.481, 0.892], [0.499, 4.794, 0.215], [4.227, 6.608, 0.003], [8.179, 7.21, 4.9], [0.979, 8.821, 4.124], [6.516, 9.424, 12.332], [12.926, 12.646, 8.718], [10.12, 0.481, 11.314], [12.127, 6.931, 11.6], [13.25, 2.587, 10.213], [3.971, 3.039, 0.376], [4.314, 5.24, 6.973], [0.158, 9.911, 0.718], [0.696, 3.292, 1.967]]}}, "run_times": ["a learned potential's quench at 0.5 K/ps in LAMMPS, 4 melts to a run, 4 runs (400 atoms): 4,042 to 4,961 s each on 4 vCPUs (AMD EPYC, Intel Xeon).", "a learned potential's quench of 6 small cells in LAMMPS (81 atoms): 242 s on 4 vCPUs (AMD EPYC).", "r²SCAN-D3 relaxation, 6 runs (78 to 82 atoms): 288 to 398 s each on 16 vCPUs (AMD EPYC, Intel Xeon).", "r²SCAN-D3 single point, 6 runs (78 to 82 atoms): 11 to 29 s each on 16 vCPUs (AMD EPYC, Intel Xeon).", "HSE06 single point, 6 runs (78 to 82 atoms): 45 to 91 s each on 16 vCPUs (AMD EPYC, Intel Xeon)."]}